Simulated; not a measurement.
{"series": "Core-level shifts of B in monoclinic HfO₂", "what_changes": "its site, its partner and the charge", "about": "These values are gathered from the members' own records, and the series may have further members that aren't given here. A pair of members is compared in the methods that have both. The methods disagree on it if two put it in opposite orders, each by more than any stated margin, and it's otherwise too close to tell if one is within that margin. Signs are counted likewise. A percentage is null where the mean size is within the margin. Agreement between methods doesn't show that they're right.", "quantities": [{"quantity": "its B 1s shift, against the line of B_Hf(-1) in the same crystal, in eV", "methods_and_checks": ["Each is a ΔSCF shift in VASP, with a whole core hole, on r²SCAN's structure in a cell of 144 sites, and is positive for a higher binding energy. A small v is a vacancy. This method missed its lab check: r²SCAN's shifts of hosts' atoms were a mean 56% off those measured for the same bonds at surfaces, at interfaces and in films, mostly too large at charged defects and too small at neutral ones, and its shifts of guests were 89% off. That of Si–H in silicon had the wrong sign, and no metal's line was checked. In our test on one pair of gas molecules, the frozen core of this PAW file for B made the B 1s shift 7% larger than all-electron ΔSCF's in PySCF."], "members": [{"member": "B_i(+1)", "note": "The B has 2 O at 1.41 to 1.43 Å and 3 Hf at 2.45 to 2.67 Å.", "r²SCAN": -1.5, "HSE06": -1.4, "PBEsol": -1.16}, {"member": "B_i(+3)", "note": "The B has 4 O at 1.43 to 1.52 Å and 3 Hf at 2.36 to 2.56 Å.", "r²SCAN": 1.31, "HSE06": 1.33, "PBEsol": 1.34}, {"member": "B_i(-1)", "note": "The B has 1 O at 1.41 Å and 3 Hf at 2.31 to 2.42 Å.", "r²SCAN": -4.35, "HSE06": -4.3, "PBEsol": -3.75}], "agreement": {"margin": 0.1, "all methods": {"on_each_member's_sign": {"agree": 3, "disagree": 0}, "on_each_pair's_order": {"agree": 3, "disagree": 0}}, "HSE06 against r²SCAN": {"on_each_member's_sign": {"agree": 3, "disagree": 0}, "on_each_pair's_order": {"agree": 3, "disagree": 0}, "mean_difference": 0.0567, "mean_absolute_difference_as_percent_of_the_mean_size": 2.4, "mean_absolute_difference_in_changes_between_members_as_percent_of_their_mean_size": 1.4}, "PBEsol against r²SCAN": {"on_each_member's_sign": {"agree": 3, "disagree": 0}, "on_each_pair's_order": {"agree": 3, "disagree": 0}, "mean_difference": 0.323, "mean_absolute_difference_as_percent_of_the_mean_size": 13.5, "mean_absolute_difference_in_changes_between_members_as_percent_of_their_mean_size": 10.1}}}]}